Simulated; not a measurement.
{"reaction": "MoCp2Cl2 + HCOOH → Mo(HCOO)Cp2Cl + HCl", "what": "Protolysis in the gas: the HCOO of HCOOH takes the place of Cl on Mo, and that leaves with its H.", "abbreviations": {"Cp": "cyclopentadienyl, C5H5", "HCOO": "formate"}, "about": "One reaction of two uncharged molecules in the gas. The first is a precursor for atomic layer or chemical vapour deposition, a fragment of one or the product of its earlier exchanges, and the other a co-reactant, etchant, by-product or radical that it may meet. Such reactions run where doses overlap, and are only analogues of those on a surface. The reaction was listed by rule, so the same pair may react faster in another way, and its molecules may never have been made. Each is taken as a monomer, though some, such as BH3 and many of Al's, dimerise. Formulas show which atoms are joined, and no multiple bonds.", "method": {"program": "PySCF 2.15.1, in Gaussian basis sets with density fitting. Elements beyond Kr have scalar-relativistic core potentials, and lighter ones no relativity.", "search": "The learned potential OrbMol-v2 searched each molecule's shapes, conformers and spins. It sought the path from random guesses with the bonds half made, and by drawing the free molecules together, and followed each saddle down on both sides. Isomers of one complex are taken to interconvert freely.", "structures": "The lowest few forms of each molecule and the lowest path's saddles were relaxed in ωB97X-D3(BJ), in def2-TZVP with def2-SVP on C and H. So were that path's intermediates, and the reactants' complex and the deepest one where the potential binds them by over 34 kJ/mol, in one whole spin. That functional also gave the harmonic vibrations (by finite differences), the dipoles, the Mayer bond orders and the Hirshfeld charges, whose free atoms are spherical, spin-restricted Hartree–Fock ones.", "energies": "Single points on those structures in def2-TZVPD, with no counterpoise correction. ωB97M-V is the main method, and each molecule has the spin that is lowest in it. Open shells are unrestricted, and so is a singlet saddle, pair's complex or molecule with a partly filled d shell, where ωB97X-D3(BJ) finds that lower. Those states were tested for stability only in that functional, from which the others start. The d⁰ molecules of Cr, Ru and Os were tested too, unless a doubt says otherwise, but are taken as open shells only where all four functionals prefer that by 8 kJ/mol or more, since exact exchange favours it. Other singlet molecules are restricted and untested. r²SCAN has no exact exchange, and usually puts barriers too low. Spin–orbit coupling is left out, but for the levels of free O, OH and halogen atoms, which are from separate first-order PBE0 runs in our DFT code.", "thermal_terms": "Ideal gases at 1 bar, of rigid rotors with unscaled harmonic vibrations, each in one conformer. The entropy of modes under about 100 cm⁻¹ is damped by Grimme's formula. All the methods share these terms.", "rates": "Transition-state theory from the free reactants over each saddle, with Eckart's tunnelling. That is in series with their meeting, as hard spheres 5 Å across, and with the products' parting, by detailed balance with such a meeting (or for a single product, with its falling apart at kT/h). They're forward rates, in the limit of high pressure, with any complex in a steady state. An error of 10 kJ/mol changes one eightfold at 300 °C. The shared entropies' error can be tenfold too, and isn't in the spread."}, "known_errors": ["Against measurements on small molecules, ωB97M-V missed three of our five marks. Its reaction enthalpies are off by 7 kJ/mol on average (8%) in 27 cases with no transition metal, which passed, and by 20 (24%) in 14 with one, which missed. Its 16 rates of abstraction are off threefold on average, which passed. Its 12 other rates are off twentyfold, and their changes between like cases by 106%, which missed. The worst are its only two of transition metals: Ti(NMe2)4 with NH3 is ten million times too slow, for no known reason, and Fe(CO)4 with H2, which changes spin, 20,000 times too fast. Its 20 activation energies are off by 7 kJ/mol (42%), which missed. In that order CCSD(T), which lacks that Ti case, is off by 6%, 16%, elevenfold, eightfold and 21%. Four more cases have no calculated rate. Nearly all the rates are of silanes and germanes, and none is of Mo, W, Ru, Rh or Ir, nor of an exchange between centres, a silylation, an addition to an oxo or a transfer of O.", "In 47 random cases with a rate, most of them small, a separate search from other random starts gave one over ten times higher in 1 (2%), by 300,000 times, and over ten times lower in 2.", "DFT refines only the potential's lowest saddle for a stage, unless that fails. "], "molecules": {"MoCp2Cl2": {"spin": "singlet", "reacting_bonds": ["Mo–Cl 2.44 Å, order 0.91"], "charges_e": ["Mo +0.50"], "dipole_D": 7.45, "symmetry_number": 1}, "HCOOH": {"spin": "singlet", "reacting_bonds": ["H–O 0.97 Å, order 0.95"], "dipole_D": 1.52, "symmetry_number": 1}, "Mo(HCOO)Cp2Cl": {"spin": "singlet", "reacting_bonds": ["Mo–O 2.09 Å, order 0.59; summed over that group's 2 donor atoms, 0.65"], "charges_e": ["Mo +0.55"], "dipole_D": 5.26, "symmetry_number": 1}, "HCl": {"spin": "singlet", "reacting_bonds": ["H–Cl 1.28 Å, order 0.99"], "dipole_D": 1.26, "symmetry_number": 1}}, "reaction_enthalpy_at_298_K_kJ_mol": {"ωB97M-V": 21.7, "PW6B95-D3(BJ)": 24.9, "PBE0-D3(BJ)": 29.0, "r²SCAN-D4": 17.8, "range": "11.2 kJ/mol, 48% of their mean size", "signs": "agree"}, "of_which_zero_point_kJ_mol": -11.3, "reaction_entropy_at_298_K_J_mol_K": -33.4, "ωB97M-V_reaction_free_energy_at_1_bar_kJ_mol": {"100 °C": 34.3, "200 °C": 37.7, "300 °C": 40.9, "400 °C": 44.1}, "paths": [{"whole_spin": "singlet", "tries": 232, "path": "The lowest found. A lower one may exist.", "stages": [{"saddle_between": "the reactants' complex and the products' complex, by descents in DFT", "imaginary_mode_cm-1": "52i", "enthalpy_over_the_free_reactants_at_298_K_kJ_mol": {"ωB97M-V": 77.3, "PW6B95-D3(BJ)": 79.9, "PBE0-D3(BJ)": 73.0, "r²SCAN-D4": 67.6, "range": "12.3 kJ/mol, 17% of their mean size", "signs": "agree"}, "of_which_zero_point_kJ_mol": -1.5, "entropy_at_298_K_J_mol_K": -168.0, "parting": ["Mo–Cl 3.76 Å, order 0.11", "H–O 1.02 Å, order 0.80"], "forming": ["Mo–O 3.88 Å, order 0.00", "H–Cl 1.94 Å, order 0.25"], "charge_on_the_first_reactants_atoms_e": 0.15, "spin_on_them": 0.0, "structure_Å": "Mo 0.00 0.00 0.00; C -1.13 -0.98 -1.73; H -0.82 -1.97 -2.06; C -2.09 -0.67 -0.72; H -2.67 -1.39 -0.14; C -2.11 0.73 -0.57; H -2.73 1.29 0.13; C -1.18 1.30 -1.50; H -0.93 2.35 -1.63; C -0.58 0.24 -2.23; H 0.22 0.34 -2.96; C 1.34 0.21 1.86; H 1.78 -0.68 2.31; C 1.93 1.00 0.84; H 2.88 0.82 0.32; C 1.02 2.02 0.49; H 1.19 2.73 -0.31; C -0.14 1.86 1.32; H -1.01 2.51 1.30; C 0.05 0.73 2.16; H -0.64 0.36 2.92; Cl 0.67 -2.21 0.30; Cl 2.32 1.73 -2.40; O 1.44 -1.85 -3.10; C 2.55 -1.99 -2.63; H 3.03 -2.98 -2.51; O 3.36 -1.03 -2.21; H 2.95 -0.11 -2.34"}], "lowest_complexes_found": [{"what": "the reactants' complex", "enthalpy_over_the_free_reactants_at_298_K_kJ_mol": {"ωB97M-V": -55.1, "PW6B95-D3(BJ)": -52.1, "PBE0-D3(BJ)": -54.1, "r²SCAN-D4": -52.7, "range": "3.0 kJ/mol, 6% of their mean size", "signs": "agree"}, "entropy_at_298_K_J_mol_K": -165.1, "parting": ["Mo–Cl 2.46 Å, order 0.82", "H–O 1.00 Å, order 0.86"], "forming": ["Mo–O 4.04 Å, order 0.00", "H–Cl 2.08 Å, order 0.18"], "charge_on_the_first_reactants_atoms_e": 0.08}]}], "rates": {"°C": [100, 200, 300, 400], "log10_rate_constant_cm3_per_molecule_and_s": {"ωB97M-V": [-26.1, -23.8, -22.3, -21.2], "PW6B95-D3(BJ)": [-26.5, -24.1, -22.5, -21.4], "PBE0-D3(BJ)": [-25.6, -23.3, -21.9, -20.9], "r²SCAN-D4": [-24.8, -22.8, -21.4, -20.4], "range": [1.7, 1.3, 1.1, 1.0]}, "ωB97M-V_log10_chance_per_collision": [-16.7, -14.4, -12.9, -11.9], "ωB97M-V_limited_at_300_°C_by": "a saddle", "ωB97M-V_tunnelling_factor_at_the_highest_saddle": [1.0, 1.0, 1.0, 1.0]}, "doubts": ["Some of these results are doubtful; see the notes after them."], "notes_on_the_results": {"doubts": ["The singlet saddle mixes spins (⟨S²⟩ is 0.56 in ωB97M-V, for 0), so one determinant describes it poorly, and nothing was projected out."]}, "run_times": ["search over shapes, conformers and spins, with the learned potential OrbMol-v2, 3 runs (2 to 23 atoms): 10 to 329 s each on 4 vCPUs (AMD EPYC).", "ωB97X-D3(BJ) relaxations and vibrations, and single points in four functionals, in PySCF, 2 runs (23 to 26 atoms): 3,498 to 7,379 s each on 16 vCPUs (AMD EPYC, Intel Xeon).", "ωB97X-D3(BJ) relaxations and vibrations, and single points in four functionals, in PySCF, 2 runs (2 to 5 atoms): 8 to 63 s each on 4 vCPUs (AMD EPYC).", "search over shapes, conformers and spins, with the learned potential OrbMol-v2 (26 atoms): 477 s on 16 vCPUs (AMD EPYC).", "search for a reaction's path, with the learned potential OrbMol-v2, 2 runs (28 atoms): 2,401 to 2,896 s each on 16 vCPUs (AMD EPYC).", "ωB97X-D3(BJ) saddle search and vibrations, and single points in four functionals, in PySCF (28 atoms): 22,486 s on 16 vCPUs (AMD EPYC).", "ωB97X-D3(BJ) relaxation of a complex, its vibrations, and single points in four functionals, in PySCF (28 atoms): 4,199 s on 16 vCPUs (AMD EPYC)."]}